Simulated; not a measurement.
{"formula": "Sr3Pt7Ga2", "space_group": "R-3m", "property": "Bader charges", "method": {"name": "r²SCAN, with Bader's analysis of the density", "program": "our DFT code", "known_error": "In our tests on over 100 crystals, our DFT code's and VASP's mean charges of an element differed by 0.01 e in the median, and by about 0.3 e at most, in perchlorates, where our DFT code's match a calculation with all the electrons."}, "notes": ["Sites are numbered by element in the order of the structure's list, and are given only where an element's atoms differ by 0.05 e or more.", "A Bader charge is not an oxidation state: in a salt it's usually smaller, and in an alloy it also counts how the atoms share the space.", "Our own script averages the atoms' charges, and gives any maximum of the density on a bond between two like atoms of a non-metal or metalloid to those atoms.", "Electrons between the atoms, as in an electride, count as an atom's unless the density has a maximum there.", "The values leave out spin–orbit coupling."], "values": {"mean_charges_e": {"Sr": 1.4, "Pt": -0.79, "Ga": 0.67}, "charges_of_unlike_sites_e": {"Pt1": -0.69, "Pt2": -0.81}, "mean_basin_volumes_Å3": {"Sr": 17.3, "Pt": 22.1, "Ga": 12.1}}, "structure": {"cell": {"a": 5.631, "c": 25.237}, "sites": [["Sr", "3a", 0, 0, 0], ["Sr", "6c", 0, 0, 0.1412], ["Pt", "3b", 0, 0, 0.5], ["Pt", "18h", 0.166, 0.834, 0.4104], ["Ga", "6c", 0, 0, 0.3326]], "relaxed_in": "r²SCAN", "starting_structure": "a guess, made by putting other elements into a structure that a learned potential had relaxed, and scaling its cell"}, "ground_state": {"method": "r²SCAN", "program": "our DFT code", "energy_above_hull_meV_per_atom": 3, "magnetic_order": "none"}, "run_times": {"this_property": ["Our DFT code, r²SCAN single point with Bader charges (12 atoms, 392 k-points): 63 s on 4 vCPUs (Intel Xeon)."]}}